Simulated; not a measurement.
{"series": "Adsorption of the methylsilanes on fluorinated monoclinic HfO₂(-111), with 18.3 F per nm²", "what_changes": "the number of methyl groups", "about": "These values are gathered from the members' own records, and the series may have further members that aren't given here. A pair of members is compared in the methods that have both. The methods disagree on it if two put it in opposite orders, each by more than any stated margin, and it's otherwise too close to tell if one is within that margin. Signs are counted likewise. A percentage is null where the mean size is within the margin. Agreement between methods doesn't show that they're right.", "quantities": [{"quantity": "adsorption energy, in eV", "methods_and_checks": ["Plane-wave PAW DFT, with one adsorbate in a periodic slab's cell. A learned potential proposed the poses, r²SCAN+rVV10 relaxed the best, and the other functionals took its lowest structure, which they relaxed again on metals and left as it was elsewhere, so another form may be lower in them. Each value is for the lowest structure found in which the adsorbate stays whole, counted from the clean slab and the free adsorbate, and is negative for binding. A member that reacted in every start, or in effect in its lowest structure, is missing. Reactions weren't searched for and no barrier was calculated, so a member with no remark on a lower product may be only metastable too. Members can also differ in their cell, as each one's coverage shows, and unlike surfaces in their slab's thickness and in how fully they're ended."], "members": [{"member": "SiH4", "note": "0.8 per nm²; H partly bonded to the surface's Hf at 2.41 Å; counted from a metastable form of the clean slab; its class is unchecked against measurements", "r²SCAN+rVV10": -0.31, "rev-vdW-DF2": -0.22, "RPBE-D3": -0.15, "HSE06-D3": -0.37, "ωB97M-V": -0.34}, {"member": "SiHMe3", "note": "0.8 per nm²; H bonded to the surface's Hf at 2.15 Å, with 1 Hf–F bond of the slab opened; counted from a metastable form of the clean slab; its class is unchecked against measurements", "r²SCAN+rVV10": -0.84, "rev-vdW-DF2": -0.69, "RPBE-D3": -0.66, "HSE06-D3": -0.98, "ωB97M-V": -0.84}, {"member": "SiMe4", "note": "0.8 per nm²; H partly bonded to the surface's Hf at 2.69 Å, with 1 Hf–F bond of the slab opened; counted from a metastable form of the clean slab; its class is unchecked against measurements", "r²SCAN+rVV10": -0.43, "rev-vdW-DF2": -0.31, "RPBE-D3": -0.37, "HSE06-D3": -0.55, "ωB97M-V": -0.44}], "agreement": {"margin": 0.05, "all methods": {"on_each_member's_sign": {"agree": 3, "disagree": 0}, "on_each_pair's_order": {"agree": 3, "disagree": 0}}, "rev-vdW-DF2 against r²SCAN+rVV10": {"on_each_member's_sign": {"agree": 3, "disagree": 0}, "on_each_pair's_order": {"agree": 3, "disagree": 0}, "mean_difference": 0.12, "mean_absolute_difference_as_percent_of_the_mean_size": 22.8, "mean_absolute_difference_in_changes_between_members_as_percent_of_their_mean_size": 11.3}, "RPBE-D3 against r²SCAN+rVV10": {"on_each_member's_sign": {"agree": 3, "disagree": 0}, "on_each_pair's_order": {"agree": 3, "disagree": 0}, "mean_difference": 0.133, "mean_absolute_difference_as_percent_of_the_mean_size": 25.3, "mean_absolute_difference_in_changes_between_members_as_percent_of_their_mean_size": 22.6}, "HSE06-D3 against r²SCAN+rVV10": {"on_each_member's_sign": {"agree": 3, "disagree": 0}, "on_each_pair's_order": {"agree": 3, "disagree": 0}, "mean_difference": -0.107, "mean_absolute_difference_as_percent_of_the_mean_size": 20.3, "mean_absolute_difference_in_changes_between_members_as_percent_of_their_mean_size": 15.1}, "ωB97M-V against r²SCAN+rVV10": {"on_each_member's_sign": {"agree": 3, "disagree": 0}, "on_each_pair's_order": {"agree": 3, "disagree": 0}, "mean_difference": -0.0133, "mean_absolute_difference_as_percent_of_the_mean_size": 2.5, "mean_absolute_difference_in_changes_between_members_as_percent_of_their_mean_size": 5.7}}}]}